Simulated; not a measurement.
{"series": "Single impacts of F at 25 eV on bare monoclinic HfO₂(-111), along the normal", "what_changes": "the aim", "about": "These values are gathered from the members' own records, and the series may have further members that aren't given here. A pair of members is compared in the methods that have both. The methods disagree on it if two put it in opposite orders, each by more than any stated margin, and it's otherwise too close to tell if one is within that margin. Signs are counted likewise. A percentage is null where the mean size is within the margin. Agreement between methods doesn't show that they're right.", "quantities": [{"quantity": "the share of its energy that the projectile takes away, in %", "methods_and_checks": ["Each value is from one trajectory of a neutral atom into a slab at rest, by Born–Oppenheimer dynamics in VASP in the functional that is named. It hasn't been checked against measurements. The periodic cells are small, which can change what leaves and the damage. Such cells were tested against much larger ones with Ar, on a learned potential. Where either cell lost an atom off its top, both lost as many in about 70%. The counts of broken bonds differed by 28% of their mean. Bonds are judged by distance."], "members": [{"member": "a point 0.1 Å from the highest Hf atom", "note": "In r²SCAN: The F is reflected, and keeps 14.72 eV (58.9% of its energy). Nothing else leaves within 530 fs. No bond is left broken or new. Its own record lists a doubt.", "r²SCAN": 58.9}, {"member": "point 1 of an evenly scattered sequence", "note": "In r²SCAN: The F stays, and once relaxed lies 2.5 Å beneath the host's top, bonded to 3 Hf (2.13 to 2.37 Å). Nothing leaves within 310 fs. Once relaxed, atoms of the slab that have moved by over 1 Å: 2 O (the deepest began 2.5 Å beneath the host's top), of which 1 took a like atom's place. The furthest move is 2.33 Å. Bonds between its remaining atoms that are broken: 3 Hf–O. New ones: 2 Hf–O (2.14 to 2.22 Å).", "r²SCAN": 0.0}]}, {"quantity": "the projectile's greatest depth beneath the host's highest atom, in Å", "methods_and_checks": ["Each value is from one trajectory of a neutral atom into a slab at rest, by Born–Oppenheimer dynamics in VASP in the functional that is named. It hasn't been checked against measurements."], "members": [{"member": "a point 0.1 Å from the highest Hf atom", "note": "Its own record lists a doubt.", "r²SCAN": -0.31}, {"member": "point 1 of an evenly scattered sequence", "r²SCAN": 2.93}]}, {"quantity": "the greatest kinetic energy of any of the slab's atoms, in eV", "methods_and_checks": ["Each value is from one trajectory of a neutral atom into a slab at rest, by Born–Oppenheimer dynamics in VASP in the functional that is named. It hasn't been checked against measurements."], "members": [{"member": "a point 0.1 Å from the highest Hf atom", "note": "Its own record lists a doubt.", "r²SCAN": 8.09}, {"member": "point 1 of an evenly scattered sequence", "r²SCAN": 10.87}]}, {"quantity": "the potential energy at the step with the greatest force on the projectile, in eV", "methods_and_checks": ["Single points in VASP on structures from one r²SCAN trajectory for each member, counted from the slab at rest and the projectile far away. All the methods share those structures, and what an impact leaves is partly chance, so their agreement doesn't make a jump between members a trend. No such energy has been checked against a measurement."], "members": [{"member": "a point 0.1 Å from the highest Hf atom", "note": "Its own record lists a doubt.", "r²SCAN": 22.18, "r²SCAN+rVV10": 22.09, "PBEsol": 21.45, "RPBE": 22.94}, {"member": "point 1 of an evenly scattered sequence", "r²SCAN": 9.46, "r²SCAN+rVV10": 9.33, "PBEsol": 8.55, "RPBE": 10.12}], "agreement": {"margin": 0.2, "all methods": {"on_each_member's_sign": {"agree": 2, "disagree": 0}, "on_each_pair's_order": {"agree": 1, "disagree": 0}}, "r²SCAN+rVV10 against r²SCAN": {"on_each_member's_sign": {"agree": 2, "disagree": 0}, "on_each_pair's_order": {"agree": 1, "disagree": 0}, "mean_difference": -0.11, "mean_absolute_difference_as_percent_of_the_mean_size": 0.7, "mean_absolute_difference_in_changes_between_members_as_percent_of_their_mean_size": 0.3}, "PBEsol against r²SCAN": {"on_each_member's_sign": {"agree": 2, "disagree": 0}, "on_each_pair's_order": {"agree": 1, "disagree": 0}, "mean_difference": -0.82, "mean_absolute_difference_as_percent_of_the_mean_size": 5.2, "mean_absolute_difference_in_changes_between_members_as_percent_of_their_mean_size": 1.4}, "RPBE against r²SCAN": {"on_each_member's_sign": {"agree": 2, "disagree": 0}, "on_each_pair's_order": {"agree": 1, "disagree": 0}, "mean_difference": 0.71, "mean_absolute_difference_as_percent_of_the_mean_size": 4.5, "mean_absolute_difference_in_changes_between_members_as_percent_of_their_mean_size": 0.8}}}]}